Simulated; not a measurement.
{"series": "Diffusion of Mo in place of Rh, with one Rh vacancy, along grain boundaries of RhAl (CsCl type)", "what_changes": "the boundary", "about": "These values are gathered from the members' own records, and the series may have further members that aren't given here. A pair of members is compared in the methods that have both. The methods disagree on it if two put it in opposite orders, each by more than any stated margin, and it's otherwise too close to tell if one is within that margin. Signs are counted likewise. A percentage is null where the mean size is within the margin. Agreement between methods doesn't show that they're right.", "quantities": [{"quantity": "migration barrier in the easiest direction, in eV", "methods_and_checks": ["r²SCAN forms and saddles in the DFT code, from a learned potential's search, with the other methods as single points on those structures, scaled to their own lattices. They're at 0 K, with one defect in a small periodic cell. Each migration barrier counts from the lowest state in its own cell, so a boundary that binds the mover can have a higher one than the crystal and still carry more. A migration barrier leaves out the cost of forming the defect. Antisites weren't sought beside a guest, while one of the host's own defects stands for any small group that was found with that atom less or more. Too few measurements could be compared to pass or fail our migration barriers in conducting compounds. The mean error of r²SCAN was 1.56 eV for 3 loosely measured activation energies of guests in films of TiN (205% of their size, with all of ours too high). Such measurements disagree widely, and a film may have open gaps between its grains."], "members": [{"member": "Σ3 (112)[1-10] symmetric tilt boundary", "r²SCAN": 3.61, "PBEsol": 3.55, "RPBE": 3.2}, {"member": "Σ5 (310)[001] symmetric tilt boundary", "r²SCAN": 2.12, "PBEsol": 2.05, "RPBE": 1.88}, {"member": "Σ3 (111)[1-10] symmetric tilt boundary", "note": "For Mo in place of Rh, with one Rh vacancy, at the boundary: the final single point at its highest point along [1-10] is magnetic, which lowers it by 0.15 eV in r²SCAN, and it wasn't relaxed in that state.", "r²SCAN": 2.6, "PBEsol": 2.69, "RPBE": 2.43}], "agreement": {"margin": 0.05, "all methods": {"on_each_member's_sign": {"agree": 3, "disagree": 0}, "on_each_pair's_order": {"agree": 3, "disagree": 0}}, "PBEsol against r²SCAN": {"on_each_member's_sign": {"agree": 3, "disagree": 0}, "on_each_pair's_order": {"agree": 3, "disagree": 0}, "mean_difference": -0.0133, "mean_absolute_difference_as_percent_of_the_mean_size": 2.6, "mean_absolute_difference_in_changes_between_members_as_percent_of_their_mean_size": 10.7}, "RPBE against r²SCAN": {"on_each_member's_sign": {"agree": 3, "disagree": 0}, "on_each_pair's_order": {"agree": 3, "disagree": 0}, "mean_difference": -0.273, "mean_absolute_difference_as_percent_of_the_mean_size": 9.8, "mean_absolute_difference_in_changes_between_members_as_percent_of_their_mean_size": 16.1}}}, {"quantity": "segregation energy of the lowest state, in eV (negative where it's bound)", "methods_and_checks": ["r²SCAN forms and saddles in the DFT code, from a learned potential's search, with the other methods as single points on those structures, scaled to their own lattices. They're at 0 K, with one defect in a small periodic cell. Each migration barrier counts from the lowest state in its own cell, so a boundary that binds the mover can have a higher one than the crystal and still carry more. A migration barrier leaves out the cost of forming the defect. Antisites weren't sought beside a guest, while one of the host's own defects stands for any small group that was found with that atom less or more. Too few measurements could be compared to pass or fail our migration barriers in conducting compounds. The mean error of r²SCAN was 1.56 eV for 3 loosely measured activation energies of guests in films of TiN (205% of their size, with all of ours too high). Such measurements disagree widely, and a film may have open gaps between its grains. The perfect crystal's energy, from which a segregation energy counts, is corrected to a cell of 432 sites, by r²SCAN's change there, in every method. "], "members": [{"member": "Σ3 (112)[1-10] symmetric tilt boundary", "r²SCAN": -0.3, "PBEsol": -0.25, "RPBE": -0.21}, {"member": "Σ5 (310)[001] symmetric tilt boundary", "r²SCAN": -0.76, "PBEsol": -0.72, "RPBE": -0.63}, {"member": "Σ3 (111)[1-10] symmetric tilt boundary", "note": "For Mo in place of Rh, with one Rh vacancy, at the boundary: the final single point at its highest point along [1-10] is magnetic, which lowers it by 0.15 eV in r²SCAN, and it wasn't relaxed in that state.", "r²SCAN": -0.42, "PBEsol": -0.42, "RPBE": -0.3}], "agreement": {"margin": 0.05, "all methods": {"on_each_member's_sign": {"agree": 3, "disagree": 0}, "on_each_pair's_order": {"agree": 3, "disagree": 0}}, "PBEsol against r²SCAN": {"on_each_member's_sign": {"agree": 3, "disagree": 0}, "on_each_pair's_order": {"agree": 3, "disagree": 0}, "mean_difference": 0.03, "mean_absolute_difference_as_percent_of_the_mean_size": 6.1, "mean_absolute_difference_in_changes_between_members_as_percent_of_their_mean_size": 10.9}, "RPBE against r²SCAN": {"on_each_member's_sign": {"agree": 3, "disagree": 0}, "on_each_pair's_order": {"agree": 3, "disagree": 0}, "mean_difference": 0.113, "mean_absolute_difference_as_percent_of_the_mean_size": 23.0, "mean_absolute_difference_in_changes_between_members_as_percent_of_their_mean_size": 8.7}}}, {"quantity": "migration barrier in the easiest direction less the perfect crystal's, in eV", "methods_and_checks": ["r²SCAN forms and saddles in the DFT code, from a learned potential's search, with the other methods as single points on those structures, scaled to their own lattices. They're at 0 K, with one defect in a small periodic cell. Each migration barrier counts from the lowest state in its own cell, so a boundary that binds the mover can have a higher one than the crystal and still carry more. A migration barrier leaves out the cost of forming the defect. Antisites weren't sought beside a guest, while one of the host's own defects stands for any small group that was found with that atom less or more. Too few measurements could be compared to pass or fail our migration barriers in conducting compounds. The mean error of r²SCAN was 1.56 eV for 3 loosely measured activation energies of guests in films of TiN (205% of their size, with all of ours too high). Such measurements disagree widely, and a film may have open gaps between its grains."], "members": [{"member": "Σ3 (112)[1-10] symmetric tilt boundary", "r²SCAN": 0.08, "PBEsol": 0.06, "RPBE": -0.06}, {"member": "Σ5 (310)[001] symmetric tilt boundary", "r²SCAN": -1.41, "PBEsol": -1.44, "RPBE": -1.37}, {"member": "Σ3 (111)[1-10] symmetric tilt boundary", "note": "For Mo in place of Rh, with one Rh vacancy, at the boundary: the final single point at its highest point along [1-10] is magnetic, which lowers it by 0.15 eV in r²SCAN, and it wasn't relaxed in that state.", "r²SCAN": -0.93, "PBEsol": -0.8, "RPBE": -0.82}], "agreement": {"margin": 0.05, "all methods": {"on_each_member's_sign": {"agree": 2, "disagree": 1}, "on_each_pair's_order": {"agree": 3, "disagree": 0}}, "PBEsol against r²SCAN": {"on_each_member's_sign": {"agree": 3, "disagree": 0}, "on_each_pair's_order": {"agree": 3, "disagree": 0}, "mean_difference": 0.0267, "mean_absolute_difference_as_percent_of_the_mean_size": 7.4, "mean_absolute_difference_in_changes_between_members_as_percent_of_their_mean_size": 10.7}, "RPBE against r²SCAN": {"on_each_member's_sign": {"agree": 2, "disagree": 1}, "on_each_pair's_order": {"agree": 3, "disagree": 0}, "mean_difference": 0.00333, "mean_absolute_difference_as_percent_of_the_mean_size": 12.0, "mean_absolute_difference_in_changes_between_members_as_percent_of_their_mean_size": 16.8}}}, {"quantity": "activation energy of that mover's dilute flux in the easiest direction less the perfect crystal's, in eV (with the segregation energy counted)", "methods_and_checks": ["r²SCAN forms and saddles in the DFT code, from a learned potential's search, with the other methods as single points on those structures, scaled to their own lattices. They're at 0 K, with one defect in a small periodic cell. Each migration barrier counts from the lowest state in its own cell, so a boundary that binds the mover can have a higher one than the crystal and still carry more. A migration barrier leaves out the cost of forming the defect. Antisites weren't sought beside a guest, while one of the host's own defects stands for any small group that was found with that atom less or more. Too few measurements could be compared to pass or fail our migration barriers in conducting compounds. The mean error of r²SCAN was 1.56 eV for 3 loosely measured activation energies of guests in films of TiN (205% of their size, with all of ours too high). Such measurements disagree widely, and a film may have open gaps between its grains. The perfect crystal's energy, from which a segregation energy counts, is corrected to a cell of 432 sites, by r²SCAN's change there, in every method. "], "members": [{"member": "Σ3 (112)[1-10] symmetric tilt boundary", "r²SCAN": -0.22, "PBEsol": -0.19, "RPBE": -0.27}, {"member": "Σ5 (310)[001] symmetric tilt boundary", "r²SCAN": -2.17, "PBEsol": -2.15, "RPBE": -2.0}, {"member": "Σ3 (111)[1-10] symmetric tilt boundary", "note": "For Mo in place of Rh, with one Rh vacancy, at the boundary: the final single point at its highest point along [1-10] is magnetic, which lowers it by 0.15 eV in r²SCAN, and it wasn't relaxed in that state.", "r²SCAN": -1.35, "PBEsol": -1.22, "RPBE": -1.12}], "agreement": {"margin": 0.05, "all methods": {"on_each_member's_sign": {"agree": 3, "disagree": 0}, "on_each_pair's_order": {"agree": 3, "disagree": 0}}, "PBEsol against r²SCAN": {"on_each_member's_sign": {"agree": 3, "disagree": 0}, "on_each_pair's_order": {"agree": 3, "disagree": 0}, "mean_difference": 0.06, "mean_absolute_difference_as_percent_of_the_mean_size": 4.8, "mean_absolute_difference_in_changes_between_members_as_percent_of_their_mean_size": 5.6}, "RPBE against r²SCAN": {"on_each_member's_sign": {"agree": 3, "disagree": 0}, "on_each_pair's_order": {"agree": 3, "disagree": 0}, "mean_difference": 0.117, "mean_absolute_difference_as_percent_of_the_mean_size": 12.0, "mean_absolute_difference_in_changes_between_members_as_percent_of_their_mean_size": 14.4}}}]}